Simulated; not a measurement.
{"film": "amorphous In–Ga–Zn oxide (In:Ga:Zn = 3:1:2)", "defect": "one H in an oxygen vacancy", "series": "Single H atoms in oxygen vacancies in amorphous In–Ga–Zn oxide (In:Ga:Zn = 3:1:2), from site to site", "method": "Plane-wave PAW DFT in our DFT code, at the one k-point (¼, ¼, ¼) and at the film's own fixed lattice. r²SCAN found the structures, with the middle of a smooth cutoff at 330 eV in the searches and then at 540 eV. HSE06, DD-PBE0 and HISS are single points at those structures, at 510 eV. DD-PBE0 has 1/ε∞ = 0.26 of exact exchange, by the film's calculated ε∞, and HISS is a double range-separated hybrid. An even number of electrons was relaxed without spin, and then tested for a lower magnetic state in r²SCAN, but in the hybrids only at saddles with a narrow gap. \"HSE06, relaxed\" is no single point, but has each structure converged again in HSE06. At each charge DFT relaxed starting structures about the site, and for a full shell that stayed there a learned potential proposed more. The lowest form at the site was taken, which needn't be the lowest in the cell. Where hops were searched, it then settled, step by step, into any lower minimum that it reaches with its electrons kept, either over less than 0.2 eV or, if that minimum is no hop away, by a way no higher than its lowest hop. Values are for the settled form unless they say otherwise. Only forms with the H on metal were searched, and a hydroxyl beside trapped electrons may lie lower. Further electrons count as the defect's if a metal within 4.2 Å of the H has a good share of them, so their trap may be a new bond beside it. Some starts at −1 moved metals or an O by 1 to 3 Å to make room for one, and how fast such a form arises is unknown. The learned potential followed up only the first round of those starts, and only where that gave a new or lower form. A hop moves an O or H by over 1.5 Å to another site, or changes what an H is bonded to. It keeps any trapped electrons at every minimum and saddle on its way, and in r²SCAN has a barrier back of at least 0.15 eV. Its barrier is r²SCAN's highest saddle over the start, with no zero-point energy or correction for images. Where it has several, those within 0.1 eV of that one were tested too, and some lower ones, as where its prefactor is large. Its rate adds the waiting time over any of them that lengthens the wait by a quarter or more in some method. An untested one may still be the slowest. A rate is along that one way, and counts no time in any minimum but the start. A hop's end may fall further. A single hop may be undone, so these aren't the activation energies of diffusion. Climbing-image nudged elastic bands (NEBs) ran towards the likeliest neighbouring minima. A saddle was sought at each hump, and any that converged was relaxed down both sides, until saddles, or NEBs with no hump, joined the two ends, or a few rounds had run. The lowest hops found are given, with each sort of end in turn. Rates are from harmonic transition-state theory with quantum modes and no thermal expansion, times Skodje and Truhlar's tunnelling factor for a parabolic barrier. A prefactor is one saddle's rate divided by exp(−barrier/kT), so it includes the zero-point energy, which the barrier leaves out. Every method's rate has r²SCAN's prefactor, in which any other mode within 15 cm⁻¹ of zero counts as 15. The modes are the whole cell's, at the lower cutoff. Structures and charges are r²SCAN's. In, Ga and Zn count as bonded to O within 2.65, 2.35 and 2.5 Å, and to H within 2.45, 2.2 and 2.25. A bond to O is broken or made if it passes that by 0.15 Å on both sides. Coordinates are in Å from the O, the vacant site, the H or the middle of two H.", "film's_making": "The film is modelled by 7 cubic, periodic and stoichiometric cells of 168 atoms, with no surface and no hydrogen of their own. A learned potential cooled each from a melt, at 10 K/ps from 1,900 to 700 K, at no pressure. 1 more of this film's cells was dropped for beginning to crystallise. r²SCAN relaxed the cells to zero pressure, though a cube keeps a shear stress of about 1 GPa, and aged them: it put a vacancy (neutral, and +2) or a proton at each O, or a hydride beside each metal atom, relaxed, undid that and relaxed again, and kept any form that was over 0.04 eV lower with no O–O or metal–metal bond. A wider search can still find lower ones. A sputtered or ALD film isn't made so, and its structure may differ.", "known_errors": "At 34 sites r²SCAN's search was repeated with twice the effort and another seed. Of their 50 lowest barriers, 37 stayed within 0.05 eV. The rest moved by a median of 24%, and three several-fold, mostly as the defect began in another form. At the full cutoff and with opposite finite differences, 12 hops' r²SCAN prefactors moved by 0.08 of a decade (root mean square; 20%), but the harmonic approximation itself wasn't tested. Converged again in cells eight times as large, in r²SCAN at the lower cutoff, 61 barriers moved by 0.10 eV (root mean square; 12% of their mean), and most where the defect rearranges the film widely. Nine more had saddles whose filled level lay over r²SCAN's conduction edge or within 0.3 eV of it, and at least four of those ionised. Even with their electrons kept at the defect, the nine fell by 25% on average (17% in HSE06 at those structures), and two by over 75%. At the same structures, 31 r²SCAN barriers differed in VASP by 0.05 eV (root mean square; 6%). Against the RPA at the same structures, 36 barriers of defects with H were on average 12% lower in r²SCAN, and 7 to 8% in HSE06 and DD-PBE0, while HISS's scattered by 12%. For 24 of bare vacancies, the root mean square difference was 5% in HSE06 and DD-PBE0, 10% in r²SCAN and 14% in HISS.", "lab_check": "We found no measured barrier or rate that is known to be this defect's, so these values are unchecked. Models of films' anneals and transistors' drift that were built on like calculations have missed their tests against measurements.", "cell": {"atoms": "In36 Ga12 Zn24 O96", "side_Å": 12.86, "film's_density_g/cm³": 6.19}, "site": "cell 6, site 94 (In2GaZn), an O that was chosen at random, apart from its cell's others", "charges": [{"charge": "+1", "start": {"vacant_O_site_in_the_perfect_film": {"its_metals_(and_how_many_O_each_has)": "Ga at 1.98 Å (5 O), Zn at 1.99 Å (4 O), In at 2.16 Å (6 O), In at 2.26 Å (7 O)", "Bader_charge_e": -1.3, "electron's_potential_energy_over_the_mean_at_O_eV": 0.18}, "hydrogen_is": "H on metal", "hydrogen": [{"nearest_O_Å": 2.642, "its_metals": "Zn at 1.71 Å (3 O), In at 2.07 Å (5 O)", "Bader_charge_e": -0.48}]}, "search": "36 relaxations at neighbouring places, 10 NEBs and 10 saddles", "ionising": "It can give electrons to the conduction band, as it becomes a hydroxyl. In r²SCAN the lowest such way found has its top 1.44 eV over the start. That is only an upper bound, and has no rate, since the band lies well over its true edge at this k-point.", "hops": [{"hop": "H moves among the metals", "saddles_on_the_way": 1, "H_moves_Å": [4.8], "film's_change": {"furthest_move": "Zn by 0.64 Å", "move_over_0.5_Å": "1 Zn", "bonds_made": "1 Zn–O"}, "saddle": {"its_unstable_mode_moves_most": "H", "hydrogen": [{"nearest_O_Å": 2.378, "its_metals": "In at 1.76 Å (4 O), In at 1.95 Å (5 O)", "Bader_charge_e": -0.42}], "atoms_within_3.5_Å_of_the_moving_H_xyz": "H 0.00 0.00 0.00; In 1.35 -0.88 0.71; In -1.70 0.77 -0.54; O -0.13 2.30 -0.61; O -1.96 -1.40 -0.65; O 1.71 1.02 1.70; O 1.29 -1.97 -1.21; O 0.21 -1.98 2.05; Zn -1.65 -2.08 1.20; O -1.21 0.56 -2.62; O -2.42 1.29 1.34; In 1.73 2.76 0.21; Zn -1.00 -1.52 -2.72; In 0.34 2.08 -2.62", "imaginary_wavenumber_cm⁻¹": 100}, "end": {"hydrogen_is": "H on metal", "hydrogen": [{"nearest_O_Å": 2.257, "its_metals": "Zn at 1.63 Å (4 O), In at 2.12 Å (5 O), In at 2.16 Å (6 O)", "Bader_charge_e": -0.46}]}, "end_over_the_start_eV": {"r²SCAN": 0.83, "HSE06": 0.79, "DD-PBE0": 0.79, "HISS": 0.74}, "barrier_eV": {"r²SCAN": 1.23, "HSE06": 1.15, "DD-PBE0": 1.14, "HISS": 1.06, "HSE06, relaxed": 1.18}, "barrier's_range_across_methods": {"eV": 0.17, "percent_of_their_mean": 15}, "zero-point_change_eV": 0.04, "rates": {"100 °C": {"prefactor_THz": 2.2, "log10_of_the_rate_per_second": {"r²SCAN": -4.3, "HSE06": -3.2, "DD-PBE0": -3.1, "HISS": -1.9, "HSE06, relaxed": -3.6}, "range_in_decades": 2.4, "H's_rate_over_D's": 1.0}, "250 °C": {"prefactor_THz": 3.0, "log10_of_the_rate_per_second": {"r²SCAN": 0.6, "HSE06": 1.4, "DD-PBE0": 1.5, "HISS": 2.3, "HSE06, relaxed": 1.1}, "range_in_decades": 1.7, "H's_rate_over_D's": 1.0}, "400 °C": {"prefactor_THz": 3.5, "log10_of_the_rate_per_second": {"r²SCAN": 3.3, "HSE06": 4.0, "DD-PBE0": 4.0, "HISS": 4.6, "HSE06, relaxed": 3.7}, "range_in_decades": 1.3, "H's_rate_over_D's": 1.0}}, "notes": ["At the end, relaxing in HSE06 led to another structure, with a move of 0.7 Å, so that has no value."]}, {"hop": "H moves among the metals", "saddles_on_the_way": 1, "H_moves_Å": [4.76], "film's_change": {"furthest_move": "Zn by 0.61 Å", "move_over_0.5_Å": "1 Zn", "bonds_broken": "1 Zn–O", "bonds_made": "2 Zn–O"}, "saddle": {"its_unstable_mode_moves_most": "H", "hydrogen": [{"nearest_O_Å": 2.263, "its_metals": "Ga at 1.65 Å (4 O), Zn at 1.86 Å (4 O)", "Bader_charge_e": -0.43}], "atoms_within_3.5_Å_of_the_moving_H_xyz": "H 0.00 0.00 0.00; Ga -0.80 -1.11 0.92; Zn -0.11 1.72 0.70; O 1.35 1.70 -0.63; O -1.66 0.67 1.47; O 0.34 -2.33 0.03; Zn 0.20 -1.77 -1.80; Zn 2.02 -1.81 0.86; O -0.25 -0.31 -2.96; Ga 2.77 0.76 -1.21; O -0.47 -1.46 2.76; O -2.29 -2.19 0.57; O 3.07 -0.88 -0.48", "imaginary_wavenumber_cm⁻¹": 279}, "end": {"hydrogen_is": "H on metal", "hydrogen": [{"nearest_O_Å": 2.588, "its_metals": "Zn at 1.72 Å (4 O), Zn at 1.81 Å (3 O), In at 2.43 Å (5 O)", "Bader_charge_e": -0.48}]}, "end_over_the_start_eV": {"r²SCAN": 0.29, "HSE06": 0.3, "DD-PBE0": 0.31, "HISS": 0.31, "HSE06, relaxed": 0.33}, "barrier_eV": {"r²SCAN": 1.61, "HSE06": 1.64, "DD-PBE0": 1.66, "HISS": 1.77, "HSE06, relaxed": 1.68}, "barrier's_range_across_methods": {"eV": 0.16, "percent_of_their_mean": 10}, "zero-point_change_eV": -0.02, "rates": {"100 °C": {"prefactor_THz": 7.0, "log10_of_the_rate_per_second": {"r²SCAN": -8.9, "HSE06": -9.3, "DD-PBE0": -9.5, "HISS": -11.1, "HSE06, relaxed": -9.8}, "range_in_decades": 2.1, "H's_rate_over_D's": 1.2}, "250 °C": {"prefactor_THz": 7.2, "log10_of_the_rate_per_second": {"r²SCAN": -2.7, "HSE06": -3.0, "DD-PBE0": -3.1, "HISS": -4.2, "HSE06, relaxed": -3.3}, "range_in_decades": 1.5, "H's_rate_over_D's": 1.2}, "400 °C": {"prefactor_THz": 7.4, "log10_of_the_rate_per_second": {"r²SCAN": 0.8, "HSE06": 0.6, "DD-PBE0": 0.5, "HISS": -0.4, "HSE06, relaxed": 0.3}, "range_in_decades": 1.2, "H's_rate_over_D's": 1.2}}}, {"hop": "H moves among the metals", "saddles_on_the_way": 1, "H_moves_Å": [3.91], "film's_change": {"furthest_move": "Zn by 0.85 Å", "move_over_0.5_Å": "1 Zn and 1 O"}, "saddle": {"its_unstable_mode_moves_most": "H", "hydrogen": [{"nearest_O_Å": 2.231, "its_metals": "Zn at 1.67 Å (4 O), In at 2.03 Å (5 O)", "Bader_charge_e": -0.42}], "atoms_within_3.5_Å_of_the_moving_H_xyz": "H 0.00 0.00 0.00; Zn 0.81 1.30 -0.65; In 1.18 -1.05 1.28; O -1.80 0.65 1.14; O 2.38 -0.23 -0.27; Ga 1.84 -0.66 -2.01; Ga -2.11 -1.15 1.44; O 0.83 0.78 -2.60; O -0.54 -1.86 2.13; O 0.96 0.66 2.66; Zn -2.90 0.78 -0.48; O -0.34 2.79 -1.16; O 0.48 -1.86 -2.37; O -2.73 -1.44 -0.24; O -2.29 0.19 -2.34; In -1.71 -1.83 -2.21; In -1.01 1.53 2.80; O 1.51 -3.03 0.11", "imaginary_wavenumber_cm⁻¹": 64}, "end": {"hydrogen_is": "H on metal", "hydrogen": [{"nearest_O_Å": 2.391, "its_metals": "Zn at 1.70 Å (4 O), In at 2.02 Å (5 O)", "Bader_charge_e": -0.48}]}, "end_over_the_start_eV": {"r²SCAN": 1.1, "HSE06": 1.06, "DD-PBE0": 1.07, "HISS": 1.06, "HSE06, relaxed": 1.09}, "barrier_eV": {"r²SCAN": 1.82, "HSE06": 1.79, "DD-PBE0": 1.79, "HISS": 1.73, "HSE06, relaxed": 1.84}, "barrier's_range_across_methods": {"eV": 0.11, "percent_of_their_mean": 6}, "zero-point_change_eV": 0.04, "rates": {"100 °C": {"prefactor_THz": 0.28, "log10_of_the_rate_per_second": {"r²SCAN": -13.1, "HSE06": -12.8, "DD-PBE0": -12.7, "HISS": -11.9, "HSE06, relaxed": -13.3}, "range_in_decades": 1.4, "H's_rate_over_D's": 1.0}, "250 °C": {"prefactor_THz": 0.36, "log10_of_the_rate_per_second": {"r²SCAN": -6.0, "HSE06": -5.7, "DD-PBE0": -5.7, "HISS": -5.1, "HSE06, relaxed": -6.1}, "range_in_decades": 1.0, "H's_rate_over_D's": 1.0}, "400 °C": {"prefactor_THz": 0.4, "log10_of_the_rate_per_second": {"r²SCAN": -2.0, "HSE06": -1.8, "DD-PBE0": -1.8, "HISS": -1.3, "HSE06, relaxed": -2.1}, "range_in_decades": 0.8, "H's_rate_over_D's": 1.0}}}]}], "note_on_the_runs": "A run of rough relaxations has up to four, with the time of all and the steps of the longest.", "run_times": ["rough r²SCAN relaxations of a search, in our DFT code, 9 runs (168 atoms): 356 to 507 s each on 8 vCPUs (AMD EPYC).", "rough r²SCAN bands, with their saddles and descents, in our DFT code, 10 runs (168 atoms): 220 to 1,520 s each on 8 vCPUs (AMD EPYC, Intel Xeon).", "r²SCAN saddle search and single point, in our DFT code, 4 runs (168 atoms): 270 to 483 s each on 8 vCPUs (AMD EPYC).", "single points in HSE06, DD-PBE0, HISS, with the search for lower states, in our DFT code, 6 runs (168 atoms): 40 to 55 s each on one H200.", "HSE06 saddle search and single point, in our DFT code, 2 runs (168 atoms): 36 to 37 s each on one H200.", "r²SCAN relaxation and single point, in our DFT code, 3 runs (168 atoms): 214 to 238 s each on 8 vCPUs (AMD EPYC).", "HSE06 relaxation and single point, in our DFT code, 3 runs (168 atoms): 23 to 33 s each on one H200.", "the whole cell's rough r²SCAN force constants, by finite differences, in our DFT code, 4 runs (168 atoms): 185 to 201 s each on one H200.", "HSE06 saddle search and single point, in our DFT code (168 atoms): 52 s on one H100."]}